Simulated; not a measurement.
{"formula": "ScAu8Zn4", "space_group": "I4/mmm", "property": "plasma frequency and Fermi velocity", "method": {"name": "r²SCAN", "program": "The DFT code and BoltzTraP2 26.3.1", "known_error": "In our tests on 28 metals, its plasma frequencies missed the measured ones by 13% in the median and were mostly too high, most of all in the magnets Fe and FeSn, at 1.7 and 2.6 times the measured."}, "notes": ["BoltzTraP2 interpolated the bands from 236 irreducible k-points. The sums over the Fermi surface are at 300 K, without spin–orbit coupling. The plasma frequency is Drude's, unscreened. All electrons are taken to have one mean free path λ, which isn't calculated. Correlations that make electrons heavier are left out."], "structure": {"cell": {"a": 9.07, "c": 5.444}, "sites": [["Sc", "2a", 0, 0, 0], ["Au", "8i", 0.317, 0, 0], ["Au", "8j", 0.2797, 0.5, 0], ["Zn", "8f", 0.25, 0.25, 0.25]], "relaxed_in": "r²SCAN", "starting_structure": "a guess, made by putting other elements into a known structure and scaling its cell"}, "values": {"plasma_frequency_eV": 5.41, "rms_fermi_velocity_1e5_m_per_s": 7.78, "resistivity_times_mean_free_path_1e-16_ohm_m2": 14.1, "lowest_plasma_frequency_eV": 5.15, "highest_plasma_frequency_eV": 5.88, "resistivity_times_mean_free_path_along_best_axis_1e-16_ohm_m2": 11.9, "resistivity_times_mean_free_path_along_worst_axis_1e-16_ohm_m2": 15.5}, "ground_state": {"method": "r²SCAN", "program": "dft", "energy_above_hull_meV_per_atom": 56, "magnetic_order": "none"}, "notes_on_the_results": {"notes": ["The plasma frequency is 5.15 eV in the ab plane and 5.88 along c, with a root mean square of 5.41. On their own k-mesh, these sums have 0.32 states per eV and atom at the Fermi level.", "The resistivity times λ is 15.5 × 10⁻¹⁶ Ω m² in the ab plane and 11.9 along c, with a harmonic mean of 14.1."]}, "run_times": {"this_property": ["r²SCAN single point with band energies (13 atoms, 180 k-points, bands at 42 k-points): 24 s on 4 vCPUs (Intel Xeon).", "r²SCAN single point with band energies, 4 runs (13 atoms, 180 k-points): from 17 s (bands at 120 k-points) to 76 s (bands at 320 k-points) on 16 vCPUs (Intel Xeon), summing to 2.7 min.", "BoltzTraP2, band interpolation and Boltzmann transport, 3 runs (13 atoms): from 7 s (7 bands, 42 irreducible k-points) to 10 s (8 bands, 236 irreducible k-points) on 4 vCPUs (Intel Xeon), summing to 25 s.", "Together these used 47 vCPU-minutes."]}}